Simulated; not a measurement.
{"formula": "NiTa4S8", "space_group": "P6_3/mmc", "property": "magnetic ground state among collinear orders", "method": {"name": "r²SCAN", "program": "dft", "known_error": "On metals of V to Ni other than oxides and halides in our tests, it told rightly whether a magnet has a net moment or is an antiferromagnet in 82 of 96, made strong magnets' net moments 14% too large on average, and gave moments to 13 of 22 that have no magnetic order. Its competing phases and elements may have used any of our builds. Put on one zero, their energies agreed within 0.13 meV per atom in nine of ten, but about one magnetic run in fifty ended in another state."}, "notes": ["The moments are spins alone, and a site's is that within a sphere whose radius is about 0.4 of its atom's shortest bond.", "A label such as Ta1 counts that element's sites, in the structure's order.", "The values with spin–orbit coupling rest on a further run, with no atom moved and the spins started along c. All the others leave it out.", "The polarisation is averaged over about 0.1 eV.", "Moments that are too large can reverse the polarisation's sign, as they do in iron.", "In our tests r²SCAN made most magnetic metals' net moments too large, a few by over half. A weak moment can be several times too large, and even a large one may not be real.", "Without a U, r²SCAN can turn an insulating sulfide or selenide with moments into a metal, as r²SCAN did GaV₄S₈ in our tests, though most such metals had no gap in HSE06 either."], "caution": "Some of these results are doubtful; see the notes after them.", "structure": {"cell": {"a": 6.658, "c": 12.035}, "sites": [["Ni", "2a", 0, 0, 0], ["Ta", "2b", 0, 0, 0.25], ["Ta", "6h", 0.4929, 0.9858, 0.25], ["S", "4f", "1/3", "2/3", 0.117], ["S", "12k", 0.1672, 0.3344, 0.6216]], "relaxed_in": "r²SCAN", "starting_structure": "a guess, made by putting other elements into another crystal's structure, and relaxing or resizing it with learned potentials"}, "values": {"magnetic_order": "ferromagnetic", "kind_of_order_is_decided_in_this_method": true, "net_moment_μB_per_formula_unit": 1.78, "magnetisation_T": 0.09, "site_moments_μB": {"Ni": 1.23, "Ta1": 0.09, "S2": 0.05}, "spin_polarisation_at_fermi_level_percent": 9, "with_spin_orbit": {"sizes_of_spin_moments_μB": {"Ni": 1.22}, "net_spin_moment_μB_per_formula_unit": 1.66}, "without_it_on_the_same_k_points": {"sizes_of_spin_moments_μB": {"Ni": 1.23}, "net_spin_moment_μB_per_formula_unit": 1.75}, "list_of_orders": [{"order": "parallel spins", "energy_meV_per_magnetic_atom": 0}, {"order": "spins opposed in none of the Ni–Ni pairs at 6.02 Å and 1/3 at 6.66 Å", "energy_meV_per_magnetic_atom": 23}, {"order": "spins opposed in none of the Ni–Ni pairs at 6.02 Å and 2/3 at 6.66 Å", "energy_meV_per_magnetic_atom": 32}, {"order": "spins opposed in half of the Ni–Ni pairs at 6.02 Å and none at 6.66 Å", "energy_meV_per_magnetic_atom": 38}, {"order": "spins opposed in all of the Ni–Ni pairs at 6.02 Å and 2/3 at 6.66 Å", "energy_meV_per_magnetic_atom": 64}]}, "ground_state": {"method": "r²SCAN", "program": "dft", "energy_above_hull_meV_per_atom": 0}, "notes_on_the_results": {"notes": ["By their coarse meshes of k-points, the list's energies can be several meV off.", "Learned potentials relaxed some other structures of this formula and put them higher, and DFT didn't calculate them, so one may still be lower.", "This is the lowest state found from ten collinear starts. The list's distances and energies, per Ni, are from rougher runs with fewer k-points, on the structure relaxed from parallel spins. With the two compared states relaxed and with the full k-points, the best other state of short period (spins opposed in none of the pairs at 6.02 Å and 2/3 at 6.66 Å) lies 29 meV per Ni higher. An order that turns over less often, as with two layers up and two down, or unevenly, as with one spin in four, lies closer to parallel spins, at +21 meV per Ni with the full k-points, but isn't counted as the best other state. The list leaves out further states, from +48 up."]}}